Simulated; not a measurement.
{"material": "amorphous Ge₃₈S₆₂", "family": "chalcogenide glasses", "design": {"Ge": 38, "As": 0, "Sb": 0, "Si": 0, "Ga": 0, "chalcogens": {"S": 100}}, "nominal_atomic_percent": {"Ge": 38, "S": 62.0}, "method": "One small cell of this glass, which a learned potential quenched from the melt. r²SCAN-D3 in the DFT code relaxed the atoms without spin, in a cell whose volume the potential had set, and HSE06 was run on the result. A gap lies between a cell's highest filled and lowest empty levels at Γ. The gap without tail states leaves about four orbitals per hundred atoms out of each band. The formation energy is from the elements' crystals, with no correction. The quench is many orders of magnitude faster than any real melt's, and the glass has no hydrogen or pores, so a deposited film may be denser or lighter. This composition may crystallise or unmix when it is really melted. In tests r²SCAN-D3 lowered the potential's resting cells by 20 to 75 meV/atom, so the potential's structures are approximate.", "check_against_measurements": "None of these values has been checked against measurements.", "atoms_in_the_cell": {"Ge": 30, "S": 49}, "shows_crystalline_order": false, "formation_energy_ev_per_atom": -0.259, "r2scan_gap_ev": 1.445, "r2scan_gap_without_tail_states_ev": 2.1, "hse06_gap_ev": 1.944, "hse06_gap_without_tail_states_ev": 2.674, "relaxation": {"converged": true, "steps": 15, "energy_change_ev": -1.616, "largest_force_left_ev_per_angstrom": 0.047}, "structure_from_the_learned_potential": {"cubic_cell_side_angstrom": 12.861, "positions_angstrom": {"Ge": [[9.917, 0.712, 1.135], [8.323, 1.363, 11.059], [6.562, 7.683, 11.027], [5.847, 1.87, 2.207], [2.357, 1.15, 1.49], [8.593, 0.77, 7.594], [1.683, 10.408, 8.09], [6.915, 11.546, 0.743], [3.618, 4.61, 1.778], [1.23, 5.713, 3.934], [11.428, 11.794, 6.095], [12.504, 0.399, 3.746], [8.695, 6.898, 3.215], [12.828, 9.674, 11.476], [2.587, 3.203, 8.926], [9.569, 7.638, 0.232], [5.399, 1.303, 9.298], [6.549, 9.799, 4.34], [1.41, 7.258, 0.658], [7.39, 6.502, 7.075], [2.392, 1.193, 10.935], [4.52, 8.144, 1.076], [10.399, 11.257, 0.009], [9.876, 8.162, 10.511], [4.102, 10.04, 6.295], [7.025, 3.535, 4.961], [0.476, 4.899, 6.724], [3.451, 7.499, 10.452], [10.235, 4.052, 4.673], [10.245, 5.673, 7.94]], "S": [[9.798, 1.357, 9.354], [5.91, 4.961, 6.18], [12.428, 10.255, 7.376], [1.714, 10.579, 10.369], [0.048, 6.19, 2.083], [8.311, 4.343, 3.268], [1.057, 3.694, 4.933], [5.4, 2.11, 4.376], [7.883, 8.837, 9.671], [1.12, 1.517, 9.097], [6.234, 9.645, 6.711], [1.176, 0.395, 12.604], [7.813, 0.526, 2.205], [4.189, 9.956, 4.095], [8.83, 9.852, 0.929], [0.234, 6.829, 5.614], [4.918, 9.11, 11.705], [1.825, 0.033, 3.346], [2.795, 8.568, 7.377], [3.047, 11.875, 7.07], [3.442, 5.953, 3.569], [12.412, 10.405, 0.69], [9.482, 2.424, 12.609], [4.146, 12.74, 10.495], [6.589, 12.804, 8.021], [8.313, 5.197, 8.837], [7.466, 6.691, 12.798], [11.47, 1.846, 2.4], [11.643, 3.934, 7.831], [12.315, 0.966, 5.933], [4.469, 0.54, 1.07], [11.502, 11.269, 3.9], [3.139, 3.294, 11.103], [9.542, 6.179, 5.804], [11.258, 7.408, 8.838], [2.09, 5.263, 8.241], [4.326, 2.499, 7.742], [3.318, 6.111, 12.856], [10.827, 10.314, 10.569], [8.741, 2.531, 6.055], [5.674, 3.902, 1.262], [7.712, 12.129, 11.456], [9.289, 11.704, 6.695], [2.383, 9.106, 1.305], [0.167, 7.444, 11.65], [6.578, 2.677, 10.596], [5.31, 6.221, 9.929], [1.83, 3.304, 1.595], [6.592, 7.47, 3.772]]}}, "structure_relaxed_by_dft": {"cubic_cell_side_angstrom": 12.861, "positions_angstrom": {"Ge": [[9.97, 0.785, 1.25], [8.377, 1.54, 11.108], [6.583, 7.711, 10.687], [5.749, 1.721, 2.304], [2.267, 1.123, 1.634], [8.656, 0.81, 7.711], [1.65, 10.433, 8.131], [6.936, 11.476, 0.421], [3.701, 4.587, 1.802], [1.38, 5.686, 3.923], [11.449, 11.826, 6.216], [12.327, 0.541, 3.861], [8.423, 6.72, 3.321], [12.856, 9.578, 11.481], [2.49, 3.145, 9.073], [9.481, 7.719, 0.129], [5.416, 1.391, 9.434], [6.172, 9.778, 4.06], [1.529, 7.317, 0.649], [7.297, 6.486, 7.138], [2.416, 1.146, 11.065], [4.658, 8.2, 0.833], [10.503, 11.446, 12.481], [9.873, 8.204, 10.437], [4.105, 10.118, 6.316], [6.95, 3.36, 5.071], [0.549, 4.871, 6.668], [3.432, 7.698, 10.043], [10.253, 3.947, 4.922], [10.252, 5.685, 8.001]], "S": [[9.793, 1.721, 9.355], [5.961, 4.694, 6.402], [12.648, 10.056, 6.954], [1.665, 10.647, 10.383], [0.188, 6.265, 2.108], [8.264, 4.165, 3.419], [1.137, 3.656, 4.883], [5.286, 1.993, 4.449], [7.973, 8.915, 9.455], [1.041, 1.445, 9.305], [6.261, 10.015, 6.444], [1.181, 0.344, 12.717], [7.604, 0.473, 2.048], [3.771, 9.687, 4.216], [8.919, 10.056, 0.713], [0.475, 6.833, 5.618], [4.939, 9.115, 11.394], [1.621, 0.089, 3.466], [2.936, 8.611, 7.703], [3.0, 11.906, 7.175], [3.579, 5.922, 3.59], [12.38, 10.3, 0.614], [9.586, 2.533, 12.67], [4.232, 12.766, 10.634], [6.577, 0.121, 7.996], [8.405, 5.192, 8.961], [7.438, 6.727, 12.475], [11.458, 2.092, 2.565], [11.616, 3.938, 7.622], [12.326, 0.997, 6.079], [4.306, 0.328, 1.367], [11.171, 11.492, 4.006], [3.065, 3.286, 11.214], [9.511, 6.089, 5.868], [11.332, 7.373, 8.848], [2.0, 5.17, 8.327], [4.212, 2.44, 7.897], [3.42, 6.098, 0.065], [11.041, 10.192, 10.293], [8.76, 2.063, 5.75], [5.676, 3.751, 1.281], [7.925, 12.251, 11.272], [9.495, 11.641, 7.258], [2.518, 9.189, 1.108], [0.279, 7.335, 11.648], [6.557, 2.774, 10.746], [5.296, 6.403, 9.438], [1.872, 3.333, 1.627], [6.484, 7.314, 4.081]]}}, "run_times": ["a learned potential's quench at 0.5 K/ps in LAMMPS, 4 melts to a run, 4 runs (400 atoms): 5,753 to 7,668 s each on 4 vCPUs (AMD EPYC, Intel Xeon).", "a learned potential's quench of 6 small cells in LAMMPS (79 atoms): 331 s on 4 vCPUs (AMD EPYC).", "r²SCAN-D3 relaxation, 6 runs (79 atoms): 71 to 224 s each on 16 vCPUs (AMD EPYC, Intel Xeon).", "r²SCAN-D3 single point, 6 runs (79 atoms): 7 to 16 s each on 16 vCPUs (AMD EPYC, Intel Xeon).", "HSE06 single point, 6 runs (79 atoms): 19 to 30 s each on 16 vCPUs (AMD EPYC)."]}